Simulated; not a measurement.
{"property": "how strain changes a point defect's energies", "host": "bixbyite Y2O3", "formula": "Y2O3", "defect": "Zr on a site of Y paired with Zr on a site of Y", "symbol": "Zr_Y–Zr_Y", "method": "Plane-wave PAW DFT, in a supercell of 160 sites with one k-point away from Γ, Gaussian smearing of 0.01 eV and no symmetry, at 0 K and without vibrations, dispersion or spin–orbit coupling. Each charge starts from its own lowest site, structure and spin, which a search of many sites, rebonded shapes and random moves had found in r²SCAN and HSE06, without strain and with an older build. HSE06 relaxed the atoms to 0.005 eV/Å without strain, and to 0.01 at each strain of the series. DD-r²SCAN and r²SCAN each moved the atoms again, without strain. Each method has its own lattice and elastic constants, and its cutoff's middle is 510 eV in HSE06, 570 eV in DD-r²SCAN and 570 eV in r²SCAN. DD-r²SCAN is a dielectric-dependent global hybrid on r²SCAN, whose 26.7% of exact exchange is the inverse of r²SCAN's optical permittivity. Each relaxed cell was searched for lower electronic states, with an open shell's net spin held. A strained one starts from the unstrained structure and magnetic order, so another form may come lower under strain. Dipoles come from the stress less the perfect supercell's, averaged over the defect's own symmetry. Charged formation energies have Kumagai and Oba's correction, with r²SCAN's static permittivity and its slope in the strain. Their dipoles take the band edge's own slope, in place of the program's estimated offset.", "known_error": "Against measurements, and as a share of their mean size, HSE06 missed the volumes of 12 dopants in Si, Ge, GaAs and diamond by 20% on average, the pressure shifts of 16 levels in Si, Ge, GaAs and InP by 19%, and the traceless dipoles of 6 defects in Si and diamond by 26%, with every clear sign right. Most of those levels' shifts are largely the band's own. No other host was checked, and so no oxide or nitride.", "definitions": "Strain and stress are positive in tension. The conventional cell's a lies along x and its b in the plane of x and y, and tensors are listed as xx, yy, zz, yz, xz and xy. The elastic dipole is minus the formation energy's slope in the strain, with the atoms' chemical potentials fixed. The relaxation volume is that energy's slope in the pressure, where 1 Å³ is 6.24 meV/GPa. It's the crystal's change of volume at a fixed number of sites. An atom's listed neighbours are only its nearest, and may leave out bonds that are over about a tenth longer. A charged defect's values depend on where its electrons go, and have the Fermi level tied to the valence band's top unless they name the conduction band. Where a strain splits either edge, dipoles and slopes take its mean, while the series takes the highest valence state and the lowest conduction one. Under biaxial strain the crystal is a film on the named plane with a free face, and under uniaxial stress a bar along the named direction with free sides, both by linear elasticity. Slopes are for the printed orientation under each equivalent plane or direction. The series takes at each sign the one that lowers the energy most, as if the defect could turn. Each charge is oriented and turned by itself, so the difference of two charges' printed slopes needn't be a level's. The values hold only for the printed form and its copies under the host's symmetry. Any form on an unlike site or along an unlike bond wasn't strained, though it can lie close in energy and have slopes of the other sign.", "notes": ["At the charge +2: In the search this pair lay above its separated parts at every Fermi level, so it isn't bound, and would last only while they can't move.", "By the search it can also take the charge -2, at which it wasn't strained.", "All the methods share a supercell and k-point that needn't have the host's symmetry. Where an unpaired electron has nearly equal orbitals to choose from, that can pick one or turn the dipole."], "host_crystal": {"space_group": "Ia-3", "a_b_c_Å": {"HSE06": [10.587, 10.587, 10.587], "DD-r²SCAN": [10.566, 10.566, 10.566], "r²SCAN": [10.609, 10.609, 10.609]}, "volume_per_atom_Å3": {"HSE06": 14.83, "DD-r²SCAN": 14.75, "r²SCAN": 14.93}, "bulk_modulus_GPa": {"HSE06": 149, "DD-r²SCAN": 156, "r²SCAN": 149}, "elastic_constants_in_HSE06_GPa": {"C11": 226, "C12": 110, "C44": 76}, "band_gap_eV": {"HSE06": 5.69, "DD-r²SCAN": 6.87, "r²SCAN": 4.67}, "gap_under_pressure_meV_per_GPa": {"HSE06": 28.9, "DD-r²SCAN": 29.2, "r²SCAN": 27.2}, "dipole_to_add_per_unit_charge_for_the_conduction_band_in_HSE06_eV": [4.3, 4.3, 4.3, 0.0, 0.0, 0.0]}, "states": [{"charge": 2, "net_spin_μB": 0, "structure_in_HSE06": {"point_group_within_0.1_Å": "1", "in_words": "One Zr has 6 O at 2.09 to 2.18 Å, and lies on a site of Y, which in the perfect crystal has 6 neighbours at a mean 2.28 Å. One Zr has 6 O at 2.09 to 2.19 Å, and lies on a site of Y, which in the perfect crystal has 6 neighbours at a mean 2.28 Å.", "nearest_atoms_Å": ["Zr 1.50 0.19 -1.32", "Zr -1.51 -0.19 1.32", "O 2.81 0.87 -2.81", "O -2.20 -1.67 0.02", "O 0.56 -1.35 -2.40", "O 0.04 -1.23 2.28", "O -2.17 1.32 2.61", "O 2.47 -1.34 -0.26", "O 0.12 1.39 -2.50", "O -2.69 -1.37 2.71", "O 2.86 1.39 -0.11", "O 0.12 0.81 0.24", "O -2.66 1.03 -0.07"]}, "Bader_charges_and_volumes_in_HSE06": "Zr +2.69 e and 10.7 Å³; Zr +2.69 e and 10.7 Å³; the perfect host's O -1.49 e and 16.2 Å³; the perfect host's Y +2.23 e and 12.8 Å³", "elastic_dipole_eV": {"HSE06": [-13.2, -12.8, -12.9, 1.3, -0.9, 0.2], "DD-r²SCAN": [-13.9, -13.4, -13.5, 1.3, -0.9, 0.2], "r²SCAN": [-12.9, -12.5, -12.5, 1.2, -0.9, 0.2]}, "relaxation_volume_Å3": {"HSE06": -13.9, "DD-r²SCAN": -14.0, "r²SCAN": -13.6}, "relaxation_volume_with_the_Fermi_level_at_the_conduction_band_Å3": {"HSE06": -4.6, "DD-r²SCAN": -4.6, "r²SCAN": -4.9}, "slopes_of_the_formation_energy": {"meV_per_%_of_biaxial_strain": {"(0 0 1)": {"HSE06": 134, "DD-r²SCAN": 138, "r²SCAN": 128}, "(0 1 0)": {"HSE06": 136, "DD-r²SCAN": 140, "r²SCAN": 129}, "(1 0 0)": {"HSE06": 127, "DD-r²SCAN": 131, "r²SCAN": 120}}, "meV_per_%_of_strain_under_uniaxial_stress": {"[1 1 0]": {"HSE06": 52, "DD-r²SCAN": 54, "r²SCAN": 49}, "[1 -1 0]": {"HSE06": 56, "DD-r²SCAN": 58, "r²SCAN": 53}, "[1 0 -1]": {"HSE06": 43, "DD-r²SCAN": 46, "r²SCAN": 41}, "[1 0 1], [0 1 -1]": {"HSE06": 66, "DD-r²SCAN": 68, "r²SCAN": 62}, "[0 1 1]": {"HSE06": 36, "DD-r²SCAN": 38, "r²SCAN": 34}}}}, {"charge": 0, "net_spin_μB": 0, "structure_in_HSE06": {"point_group_within_0.1_Å": "1", "in_words": "One Zr has 5 O at 2.10 to 2.30 Å, and lies 0.41 Å from a site of Y, which in the perfect crystal has 6 neighbours at a mean 2.28 Å. One Zr has 5 O at 2.10 to 2.28 Å and 1 O at 2.44 Å, and lies 0.28 Å from a site of Y, which in the perfect crystal has 6 neighbours at a mean 2.28 Å.", "nearest_atoms_Å": ["Zr 1.30 0.18 -1.10", "Zr -1.30 -0.18 1.10", "O 0.70 -1.23 -2.55", "O 2.62 -1.22 -0.27", "O -2.29 -1.64 -0.03", "O 0.14 -1.08 2.35", "O 0.17 1.21 0.40", "O 0.18 1.48 -2.44", "O -2.56 1.14 -0.13", "O -2.59 -1.25 2.65", "O 2.90 1.51 -0.13", "O -2.13 1.55 2.63"]}, "Bader_charges_and_volumes_in_HSE06": "Zr +2.05 e and 15.2 Å³; Zr +2.32 e and 13.0 Å³", "elastic_dipole_eV": {"HSE06": [-8.8, -7.5, -9.2, 2.1, -2.0, 1.6], "DD-r²SCAN": [-9.7, -8.3, -10.0, 2.4, -1.6, 1.6], "r²SCAN": [-9.1, -7.9, -9.3, 2.4, -1.6, 1.5]}, "relaxation_volume_Å3": {"HSE06": -9.1, "DD-r²SCAN": -9.6, "r²SCAN": -9.4}, "slopes_of_the_formation_energy": {"meV_per_%_of_biaxial_strain": {"(0 0 1)": {"HSE06": 73, "DD-r²SCAN": 81, "r²SCAN": 77}, "(0 1 0)": {"HSE06": 106, "DD-r²SCAN": 114, "r²SCAN": 104}, "(1 0 0)": {"HSE06": 81, "DD-r²SCAN": 86, "r²SCAN": 81}}, "meV_per_%_of_strain_under_uniaxial_stress": {"[1 1 0]": {"HSE06": 10, "DD-r²SCAN": 14, "r²SCAN": 13}, "[1 -1 0]": {"HSE06": 48, "DD-r²SCAN": 51, "r²SCAN": 49}, "[1 0 -1]": {"HSE06": 19, "DD-r²SCAN": 27, "r²SCAN": 22}, "[1 0 1]": {"HSE06": 66, "DD-r²SCAN": 66, "r²SCAN": 61}, "[0 1 -1]": {"HSE06": 58, "DD-r²SCAN": 63, "r²SCAN": 61}, "[0 1 1]": {"HSE06": 7, "DD-r²SCAN": 7, "r²SCAN": 4}}}}, {"charge": -1, "net_spin_μB": 1, "structure_in_HSE06": {"point_group_within_0.04_Å": "1", "in_words": "One Zr has 6 O at 2.15 to 2.25 Å, and lies 0.20 Å from a site of Y, which in the perfect crystal has 6 neighbours at a mean 2.28 Å. One Zr has 5 O at 2.10 to 2.32 Å, and lies 0.40 Å from a site of Y, which in the perfect crystal has 6 neighbours at a mean 2.28 Å. The largest moments, in μB, are 0.47 on Zr.", "nearest_atoms_Å": ["Zr -1.29 -1.16 0.20", "Zr 1.29 1.16 -0.20", "O 2.67 0.32 1.14", "O 2.68 2.62 -0.80", "O 0.13 -0.33 -1.22", "O -0.06 0.13 1.40", "O -2.62 -2.33 1.43", "O -2.54 0.17 -0.96", "O -0.03 2.50 -1.33", "O 0.13 -2.65 1.09", "O -2.18 -2.58 -1.30"]}, "Bader_charges_and_volumes_in_HSE06": "Zr +2.26 e and 14.4 Å³; Zr +1.80 e and 17.4 Å³", "elastic_dipole_eV": {"HSE06": [-5.1, -5.2, -4.2, 2.9, -0.2, 1.4], "DD-r²SCAN": [-5.6, -5.6, -4.8, 2.6, 0.2, 1.8], "r²SCAN": [-5.5, -5.4, -4.5, 2.6, -0.1, 1.7]}, "relaxation_volume_Å3": {"HSE06": -5.2, "DD-r²SCAN": -5.5, "r²SCAN": -5.5}, "relaxation_volume_with_the_Fermi_level_at_the_conduction_band_Å3": {"HSE06": -9.9, "DD-r²SCAN": -10.2, "r²SCAN": -9.9}, "slopes_of_the_formation_energy": {"meV_per_%_of_biaxial_strain": {"(0 0 1)": {"HSE06": 62, "DD-r²SCAN": 65, "r²SCAN": 63}, "(0 1 0)": {"HSE06": 42, "DD-r²SCAN": 48, "r²SCAN": 46}, "(1 0 0)": {"HSE06": 44, "DD-r²SCAN": 48, "r²SCAN": 44}}, "meV_per_%_of_strain_under_uniaxial_stress": {"[1 1 0]": {"HSE06": 8, "DD-r²SCAN": 4, "r²SCAN": 5}, "[1 -1 0]": {"HSE06": 42, "DD-r²SCAN": 48, "r²SCAN": 46}, "[1 0 -1]": {"HSE06": 15, "DD-r²SCAN": 21, "r²SCAN": 18}, "[1 0 1]": {"HSE06": 19, "DD-r²SCAN": 17, "r²SCAN": 19}, "[0 1 -1]": {"HSE06": 52, "DD-r²SCAN": 50, "r²SCAN": 48}, "[0 1 1]": {"HSE06": -17, "DD-r²SCAN": -11, "r²SCAN": -13}}}}], "levels": [{"transition": "(+2/0)", "above_the_valence_band_eV": {"HSE06": 4.85, "DD-r²SCAN": 5.63, "r²SCAN": 4.06}, "growth_of_its_distance_from_the_valence_band_meV_per_GPa": {"HSE06": 15, "DD-r²SCAN": 14, "r²SCAN": 13}, "growth_of_its_distance_from_the_conduction_band_meV_per_GPa": {"HSE06": 14, "DD-r²SCAN": 16, "r²SCAN": 14}}, {"transition": "(0/-1)", "notes": ["These charges' lowest forms are different centres, on unlike sites, along unlike axes or with their parts exchanged. So this level and its shifts hold only if the defect can move from one to the other."], "above_the_valence_band_eV": {"HSE06": 5.43, "DD-r²SCAN": 6.17, "r²SCAN": 4.62}, "growth_of_its_distance_from_the_valence_band_meV_per_GPa": {"HSE06": 24, "DD-r²SCAN": 26, "r²SCAN": 24}, "growth_of_its_distance_from_the_conduction_band_meV_per_GPa": {"HSE06": 5, "DD-r²SCAN": 3, "r²SCAN": 3}}], "agreement_of_the_methods": "Each of the defect's volumes and slopes has 3 methods. Of the 33 that aren't close to zero, they agree on every sign, and their range is a median 8% of the largest size. They agree on the order of the charges' volumes.", "series_in_HSE06": {"hydrostatic_pressure": {"volume_change_%": [-1.5, 0.0, 1.5], "pressure_GPa": [2.31, 0.0, -2.16], "band_gap_eV": [5.75, 5.685, 5.621], "charge_+2": {"change_in_formation_energy_meV": [-195, 0, 189], "the_same_at_the_conduction_band_meV": [-66, 0, 61], "mean_distance_from_Zr_to_its_6_nearest_O_Å": [2.13, 2.138, 2.146]}, "charge_0": {"change_in_formation_energy_meV": [-135, 0, 120], "mean_distance_from_Zr_to_its_5_nearest_O_Å": [2.159, 2.165, 2.17]}, "charge_-1": {"change_in_formation_energy_meV": [-80, 0, 68], "mean_distance_from_Zr_to_its_6_nearest_O_Å": [2.179, 2.189, 2.2], "mean_distance_from_Zr_to_its_5_nearest_O_Å": [2.167, 2.174, 2.181]}, "(+2/0)_above_the_valence_band_eV": [4.877, 4.847, 4.812], "(0/-1)_between_different_centres_above_the_valence_band_eV": [5.488, 5.432, 5.381]}, "biaxial_strain_on_(0 0 1)_unless_another_is_named": {"strain_%": [-2.0, -1.0, 0.0, 1.0, 2.0], "stress_GPa": [-4.82, -2.34, 0.0, 2.22, 4.31], "volume_change_per_unit_strain": 1.02, "band_gap_eV": [5.732, 5.714, 5.685, 5.617, 5.537], "rise_of_the_valence_top_beyond_its_mean_slope_meV": [33, 13, 0, 23, 56], "charge_+2": {"plane": ["(0 1 0)", "(0 1 0)", null, "(1 0 0)", "(1 0 0)"], "change_in_formation_energy_meV": [-203, -108, 0, 172, 364], "the_same_at_the_conduction_band_meV": [-110, -51, 0, 35, 68], "mean_distance_from_Zr_to_its_6_nearest_O_Å": [2.127, 2.133, 2.138, 2.144, 2.149]}, "charge_0": {"plane": ["(0 1 0)", "(0 1 0)", null, "(0 0 1)", "(0 0 1)"], "change_in_formation_energy_meV": [-206, -105, 0, 68, 129], "mean_distance_from_Zr_to_its_5_nearest_O_Å": [2.158, 2.162, 2.165, 2.168, 2.173]}, "charge_-1": {"plane": ["(0 0 1)", "(0 0 1)", null, "(0 1 0)", "(0 1 0)"], "change_in_formation_energy_meV": [-149, -74, 0, 21, 30], "mean_distance_from_Zr_to_its_6_nearest_O_Å": [2.175, 2.182, 2.189, 2.198, 2.207], "mean_distance_from_Zr_to_its_5_nearest_O_Å": [2.162, 2.168, 2.174, 2.177, 2.182]}, "(+2/0)_above_the_valence_band_eV": [4.845, 4.849, 4.847, 4.795, 4.729], "(0/-1)_between_different_centres_above_the_valence_band_eV": [5.49, 5.463, 5.432, 5.384, 5.334]}, "uniaxial_stress_along_[1 1 0]_unless_another_is_named": {"strain_%": [-1.0, 0.0, 1.0], "stress_GPa": [-1.86, 0.0, 1.8], "volume_change_per_unit_strain": 0.41, "band_gap_eV": [5.696, 5.685, 5.658], "rise_of_the_valence_top_beyond_its_mean_slope_meV": [5, 0, 8], "charge_+2": {"direction": ["[0 1 -1]", null, "[0 1 1]"], "change_in_formation_energy_meV": [-55, 0, 52], "the_same_at_the_conduction_band_meV": [-34, 0, -3], "mean_distance_from_Zr_to_its_6_nearest_O_Å": [2.136, 2.138, 2.141]}, "charge_0": {"direction": ["[1 0 1]", null, "[0 1 1]"], "change_in_formation_energy_meV": [-66, 0, 6], "mean_distance_from_Zr_to_its_5_nearest_O_Å": [2.162, 2.165, 2.166]}, "charge_-1": {"direction": ["[0 1 -1]", null, "[0 1 1]"], "change_in_formation_energy_meV": [-58, 0, -27], "mean_distance_from_Zr_to_its_6_nearest_O_Å": [2.187, 2.189, 2.191], "mean_distance_from_Zr_to_its_5_nearest_O_Å": [2.169, 2.174, 2.173]}, "(+2/0)_above_the_valence_band_eV": [4.841, 4.847, 4.824], "(0/-1)_between_different_centres_above_the_valence_band_eV": [5.44, 5.432, 5.399]}}, "run_times": ["HSE06 relaxation and search for lower states of the perfect supercell, in the DFT code (160 atoms): 39 s on one H200.", "HSE06 relaxation and search for lower states, in the DFT code, 3 runs (160 atoms): 38 to 60 s each on one H100.", "HSE06 relaxations and searches for lower states under strain of the perfect supercell, in the DFT code, 5 runs (160 atoms): 62 to 134 s each on one H200.", "HSE06 relaxations and searches for lower states under strain of the perfect supercell, in the DFT code, 2 runs (160 atoms): 76 to 123 s each on one H100.", "HSE06 relaxations and searches for lower states under strain, in the DFT code, 3 runs (160 atoms): 260 to 368 s each on one H100.", "DD-r²SCAN relaxation and search for lower states of the perfect supercell, in the DFT code (160 atoms): 51 s on one H200.", "DD-r²SCAN relaxation and search for lower states, in the DFT code, 3 runs (160 atoms): 55 to 92 s each on one H100.", "r²SCAN relaxation and search for lower states of the perfect supercell, in the DFT code (160 atoms): 117 s on 16 vCPUs (AMD EPYC).", "r²SCAN relaxation and search for lower states, in the DFT code, 3 runs (160 atoms): 240 to 583 s each on 16 vCPUs (AMD EPYC 9755, Intel Xeon 6975P-C)."]}